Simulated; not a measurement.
{"property": "energy of a planar fault in a random alloy", "host": "Ag", "host_structure": "fcc", "alloy": "Ag(1−x)Al(x) at x = 0.167", "fault": "midpoint of the slip by 1/6[1 1 -2] on (1 1 1)", "series": ["The midpoint of the slip by 1/6[1 1 -2] on (1 1 1) in fcc Ag(1−x)Al(x)"], "definition": "The energy is the excess over the same cell before it slips, for each unit of area. The midpoint lies at or near the top of the slip's barrier. It's the mean over six planes, each slipped in turn, with no atoms changing places, and so with no segregation. The alloy is taken as random, in the host's structure, and needn't be stable so.", "method": "r²SCAN, with plane waves and PAW, in a leaning periodic cell of 72 atoms with no vacuum, and one fault in its 14 Å. The cell is a special quasirandom one of our own making, with as many guests in each plane, annealed so that their pairs, and the changes in those on slipping, are near a random alloy's. Its volume and atoms were relaxed. After each slip the atoms and the cell's height relaxed again, with each atomic plane's centre held sideways. The plane waves faded out smoothly about a cutoff of 420 eV, with Gaussian smearing of 0.2 eV, and energies are taken to zero width. It was relaxed on 3×3×2 k-points, and its energy is on 6×6×4. The DFT code's search for lower electronic states ran on each final structure, on the coarser mesh, and included magnetic ones. PBEsol and RPBE repeated every slip as single points on r²SCAN's structures, at 330 and 330 eV. The structures were scaled by 0.988 for PBEsol and 1.026 for RPBE, which brings the pure host to that functional's own volume. There is no spin–orbit coupling, and no vibration or temperature. r²SCAN took 3 such cells, from different seeds, and the energy is their mean. The other methods took the first alone, and add r²SCAN's change from that to the mean. The details below are the first's.", "known_errors": "The energy of slip hasn't been checked against measurements. Denser k-meshes moved three metallic alloys' energies by about 2 mJ/m² or less, which is up to a third of a small one. Six pure metals in this short cell were within 3 mJ/m² of their own records, which is 16% for Ag. Dilute cells from different seeds can be alike, and then understate the error. ", "fault_energy_mJ_per_m2": {"r2SCAN": 93.8, "PBEsol": 99.3, "RPBE": 76.0}, "agreement": "The methods agree on the sign. They span 23.3, or 26% of their mean size.", "by_cell_r2SCAN_mJ_per_m2": [96.4, 96.5, 88.5], "by_slip_mJ_per_m2": {"r2SCAN": [102, 87.9, 88.5, 107, 100, 93.6], "PBEsol": [103, 90.6, 94.3, 114, 106, 104], "RPBE": [82.5, 70.9, 70.1, 89.3, 83.2, 75.8]}, "standard_deviation_of_single_slips_r2SCAN_mJ_per_m2": 7.7, "at_the_fault_r2SCAN": {"on_the_coarser_mesh_mJ_per_m2": 92.6, "expansion_along_the_normal_ang": 0.06, "bonds_across_a_plane": {"Ag–Ag": {"count": 20.2, "mean_ang": 2.919}, "Ag–Al": {"count": 6.7, "mean_ang": 2.763}, "Al–Al": {"count": 0.7, "mean_ang": 2.898}}}, "before_the_slip_r2SCAN": {"a_ang": 4.076, "a_over_the_host's": 0.9928, "bonds_in_the_cell": {"Ag–Ag": {"count": 299.0, "mean_ang": 2.897}, "Ag–Al": {"count": 122.0, "mean_ang": 2.843}, "Al–Al": {"count": 11.0, "mean_ang": 2.951}}, "mean_bader_charges_e": {"Ag": -0.19, "Al": 0.95}, "cell_ang": [[8.646, -4.992, 0.0], [0.0, 9.983, 0.0], [0.0, 0.0, 14.119]], "atoms_ang": ["Ag 1.473 0.821 1.157", "Ag 2.897 3.365 1.207", "Ag 4.282 0.825 1.194", "Ag 5.805 3.398 1.159", "Ag 7.184 0.827 1.173", "Ag -0.011 8.371 1.216", "Ag 1.437 5.870 1.182", "Al 2.864 -1.627 1.230", "Ag 4.341 5.896 1.135", "Ag 5.744 -1.706 1.195", "Al 7.215 -4.151 1.122", "Ag -0.011 3.304 1.141", "Ag 2.860 1.709 3.644", "Ag 4.396 4.203 3.514", "Ag 5.744 1.716 3.535", "Al 7.251 4.150 3.532", "Ag -0.018 6.676 3.546", "Ag 1.465 -0.845 3.535", "Ag 2.917 6.638 3.519", "Ag 4.306 -0.853 3.535", "Al 5.739 -3.322 3.537", "Ag 7.156 -0.825 3.526", "Ag -0.098 1.603 3.466", "Ag 1.394 4.144 3.515", "Ag 0.028 0.047 5.875", "Al 1.359 2.488 5.824", "Ag 2.849 0.056 5.981", "Al 4.353 2.486 5.878", "Ag 5.738 0.075 5.906", "Ag 7.223 2.538 5.870", "Ag 0.009 4.980 5.879", "Ag 1.494 7.466 5.902", "Ag 2.884 4.852 5.878", "Ag 4.310 -2.501 5.916", "Ag 5.772 4.995 5.827", "Ag 7.166 -2.471 5.843", "Al 1.399 0.803 8.281", "Ag 2.871 3.200 8.170", "Ag 4.279 0.715 8.297", "Ag 5.720 3.263 8.183", "Ag 7.241 0.816 8.247", "Ag 0.044 8.351 8.235", "Ag 1.480 5.855 8.247", "Al 2.904 -1.709 8.259", "Ag 4.337 5.772 8.288", "Ag 5.743 -1.713 8.280", "Ag 7.199 -4.179 8.215", "Ag 0.048 3.282 8.167", "Ag 2.879 1.657 10.602", "Al 4.292 4.086 10.541", "Ag 5.766 1.663 10.580", "Ag 7.119 4.171 10.577", "Ag 0.038 6.683 10.624", "Ag 1.476 -0.817 10.553", "Ag 2.986 6.620 10.612", "Ag 4.342 -0.911 10.690", "Al 5.815 -3.336 10.572", "Ag 7.230 -0.835 10.571", "Ag -0.031 1.655 10.546", "Ag 1.486 4.168 10.565", "Ag -0.004 0.020 12.939", "Ag 1.432 2.491 12.930", "Al 2.864 0.072 12.920", "Ag 4.321 2.513 12.935", "Ag 5.714 0.007 12.970", "Ag 7.241 2.501 12.946", "Ag 0.008 5.006 12.937", "Ag 1.566 7.586 12.989", "Ag 2.888 5.001 12.929", "Al 4.316 -2.463 12.977", "Ag 5.717 5.048 12.877", "Ag 7.133 -2.493 12.920"]}, "run_times": ["r²SCAN relaxation of the perfect crystal, in the DFT code (1 atoms): 11 s on 8 vCPUs (AMD EPYC).", "r²SCAN relaxation and single point of the perfect alloy, in the DFT code, 3 runs (72 atoms): 638 to 965 s each on 16 vCPUs (AMD EPYC, Intel Xeon).", "r²SCAN relaxation and single point of the alloy, slipped on one plane, in the DFT code, 18 runs (72 atoms): 493 to 1,505 s each on 16 vCPUs (AMD EPYC, AMD EPYC 9755, Intel Xeon).", "PBEsol search for the perfect crystal's volume, in the DFT code (1 atoms): 5 s on 8 vCPUs (AMD EPYC).", "PBEsol single points on r²SCAN's structures, in the DFT code, 7 runs (72 atoms): 187 to 424 s each on 16 vCPUs (AMD EPYC, AMD EPYC 9755, Intel Xeon, Intel Xeon 6975P-C).", "RPBE search for the perfect crystal's volume, in the DFT code (1 atoms): 6 s on 8 vCPUs (AMD EPYC).", "RPBE single points on r²SCAN's structures, in the DFT code, 7 runs (72 atoms): 194 to 629 s each on 16 vCPUs (AMD EPYC, AMD EPYC 9755, Intel Xeon)."]}